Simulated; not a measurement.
{"formula": "FrInP2S7", "space_group": "C2", "property": "effective masses", "method": {"name": "r²SCAN+rVV10 without spin–orbit coupling or phonons, as the bare bands' conductivity masses, averaged over each edge's carriers at 300 K", "program": "The DFT code and BoltzTraP2 26.3.1", "known_error": "In our tests against HSE06 with spin–orbit coupling, r²SCAN's mean masses were 8% off for the electrons of 12 semiconductors and 13% off for the holes of nine, which were mostly too light."}, "notes": ["A carrier's mass is the harmonic mean over directions.", "The distance to the next band is the least at one k-point, among the states within 0.1 eV of the edge.", "Coordinates of k are in the reciprocal axes of the conventional cell.", "The remaining notes are on the crystal's structure and ground state.", "Nearly all the compounds of Fr from which the hull is built are copies of like elements' compounds, so a missing competing phase is likelier than usual.", "The gap in r²SCAN+rVV10 is typically 20 to 30% too narrow, by our tests."], "structure": {"cell": {"a": 8.857, "b": 9.874, "c": 6.732, "beta": 97.92}, "sites": [["Fr", "2a", 0, 0, 0], ["In", "2b", 0, 0.6009, 0.5], ["P", "4c", 0.1943, 0.2554, 0.5862], ["S", "2b", 0, 0.1265, 0.5], ["S", "4c", 0.1309, 0.4166, 0.7407], ["S", "4c", 0.1699, 0.6381, 0.2159], ["S", "4c", 0.2023, 0.7864, 0.6587]], "relaxed_in": "r²SCAN+rVV10", "starting_structure": "a guess, made by putting other elements into another crystal's structure, with its cell estimated from like compounds, by learned potentials and a fit to DFT's volumes"}, "values": {"electron_mass_mₑ": 1.8, "electron_masses_by_direction_mₑ": {"along b": 1.2, "at 11° from a": 1.7, "at 11° from the normal to the ab plane": 3.3}, "electron_density_of_states_mass_mₑ": 2.6, "effective_density_of_conduction_states_at_300_K_per_cm3": 1.1e+20, "conduction_bottom_at": "near k = (0.19, 0, −0.28)", "distance_to_the_next_conduction_band_eV": 0.52, "hole_mass_mₑ": 1.7, "hole_masses_by_direction_mₑ": {"along b": 0.9, "at 11° from the normal to the bc plane": 2.1, "at 11° from c": 5.4}, "hole_density_of_states_mass_mₑ": 1.9, "effective_density_of_valence_states_at_300_K_per_cm3": 6.7e+19, "valence_top_at": "Γ", "distance_to_the_next_valence_band_eV": 0.21}, "ground_state": {"method": "r²SCAN+rVV10", "program": "dft", "energy_above_hull_meV_per_atom": 0, "magnetic_order": "none"}, "run_times": {"this_property": ["r²SCAN+rVV10 single point with band energies, 5 runs (11 atoms, 36 k-points): from 18 s (bands at 56 k-points) to 57 s (bands at 252 k-points) on 16 vCPUs, summing to 2.6 min.", "r²SCAN+rVV10 single point with band energies (11 atoms, 36 k-points, bands at 1 k-point): 28 s on 4 vCPUs (AMD EPYC).", "BoltzTraP2, band interpolation and Boltzmann transport (11 atoms, 4 bands, 552 irreducible k-points): 6 s on 4 vCPUs (AMD EPYC).", "Together these used 44 vCPU-minutes."]}}